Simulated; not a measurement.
{"series": "The 180° wall on (10-10), the zigzag inversion boundary IDB*, in AlN with about 21% of its Al replaced, in arrangement 3", "what_changes": "the guests", "about": "These values are gathered from the members' own records, and the series may have further members that aren't given here. A pair of members is compared in the methods that have both. The methods disagree on it if two put it in opposite orders, each by more than any stated margin, and it's otherwise too close to tell if one is within that margin. Signs are counted likewise. A percentage is null where the mean size is within the margin. Agreement between methods doesn't show that they're right.", "quantities": [{"quantity": "the wall's energy, in mJ/m²", "methods_and_checks": ["Plane-wave PAW DFT at 0 K in the DFT code. The structures are r²SCAN+rVV10's, and the other methods are single points on those, scaled to their own lattices. No directly measured wall energy was found to check these against."], "members": [{"member": "B", "r²SCAN+rVV10": 293.0, "r²SCAN": 279.0, "PBEsol": 284.0, "LDA": 302.0, "HSE06": 281.0}, {"member": "Sc", "r²SCAN+rVV10": 231.0, "r²SCAN": 221.0, "PBEsol": 218.0, "LDA": 230.0, "HSE06": 220.0}], "agreement": {"margin": 10.0, "all methods": {"on_each_member's_sign": {"agree": 2, "disagree": 0}, "on_each_pair's_order": {"agree": 1, "disagree": 0}}, "r²SCAN against r²SCAN+rVV10": {"on_each_member's_sign": {"agree": 2, "disagree": 0}, "on_each_pair's_order": {"agree": 1, "disagree": 0}, "mean_difference": -12.0, "mean_absolute_difference_as_percent_of_the_mean_size": 4.6, "mean_absolute_difference_in_changes_between_members_as_percent_of_their_mean_size": 6.5}, "PBEsol against r²SCAN+rVV10": {"on_each_member's_sign": {"agree": 2, "disagree": 0}, "on_each_pair's_order": {"agree": 1, "disagree": 0}, "mean_difference": -11.0, "mean_absolute_difference_as_percent_of_the_mean_size": 4.2, "mean_absolute_difference_in_changes_between_members_as_percent_of_their_mean_size": 6.5}, "LDA against r²SCAN+rVV10": {"on_each_member's_sign": {"agree": 2, "disagree": 0}, "on_each_pair's_order": {"agree": 1, "disagree": 0}, "mean_difference": 4.0, "mean_absolute_difference_as_percent_of_the_mean_size": 1.9, "mean_absolute_difference_in_changes_between_members_as_percent_of_their_mean_size": 16.1}, "HSE06 against r²SCAN+rVV10": {"on_each_member's_sign": {"agree": 2, "disagree": 0}, "on_each_pair's_order": {"agree": 1, "disagree": 0}, "mean_difference": -11.5, "mean_absolute_difference_as_percent_of_the_mean_size": 4.4, "mean_absolute_difference_in_changes_between_members_as_percent_of_their_mean_size": 1.6}}}, {"quantity": "the mean barrier to one step of the wall, in mJ/m²", "methods_and_checks": ["Plane-wave PAW DFT at 0 K in the DFT code. The structures are r²SCAN+rVV10's, and the other methods are single points on those, scaled to their own lattices. These barriers are for a periodic cell, and none has been checked against a measurement. In AlN eight defects' effects on one changed by 100% of their mean size, on average, in a cell of twice the area. The wall was held flat, so that all the rows of atoms in one plane reverse together. A wall that moves row by row meets lower barriers."], "members": [{"member": "B", "r²SCAN+rVV10": 507.0, "r²SCAN": 503.0, "PBEsol": 488.0, "LDA": 515.0, "HSE06": 515.0}, {"member": "Sc", "r²SCAN+rVV10": 459.0, "r²SCAN": 460.0, "PBEsol": 415.0, "LDA": 435.0, "HSE06": 454.0}], "agreement": {"margin": 10.0, "all methods": {"on_each_member's_sign": {"agree": 2, "disagree": 0}, "on_each_pair's_order": {"agree": 1, "disagree": 0}}, "r²SCAN against r²SCAN+rVV10": {"on_each_member's_sign": {"agree": 2, "disagree": 0}, "on_each_pair's_order": {"agree": 1, "disagree": 0}, "mean_difference": -1.5, "mean_absolute_difference_as_percent_of_the_mean_size": 0.5, "mean_absolute_difference_in_changes_between_members_as_percent_of_their_mean_size": 10.4}, "PBEsol against r²SCAN+rVV10": {"on_each_member's_sign": {"agree": 2, "disagree": 0}, "on_each_pair's_order": {"agree": 1, "disagree": 0}, "mean_difference": -31.5, "mean_absolute_difference_as_percent_of_the_mean_size": 6.5, "mean_absolute_difference_in_changes_between_members_as_percent_of_their_mean_size": 52.1}, "LDA against r²SCAN+rVV10": {"on_each_member's_sign": {"agree": 2, "disagree": 0}, "on_each_pair's_order": {"agree": 1, "disagree": 0}, "mean_difference": -8.0, "mean_absolute_difference_as_percent_of_the_mean_size": 3.3, "mean_absolute_difference_in_changes_between_members_as_percent_of_their_mean_size": 66.7}, "HSE06 against r²SCAN+rVV10": {"on_each_member's_sign": {"agree": 2, "disagree": 0}, "on_each_pair's_order": {"agree": 1, "disagree": 0}, "mean_difference": 1.5, "mean_absolute_difference_as_percent_of_the_mean_size": 1.3, "mean_absolute_difference_in_changes_between_members_as_percent_of_their_mean_size": 27.1}}}]}